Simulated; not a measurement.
{"material": "amorphous Si₅₉Ta₄₁ oxynitride with 20% N", "family": "silicate, aluminate and oxynitride glasses", "design": {"Al": 0, "Mg": 0, "Sr": 0, "La": 0, "Y": 0, "Sc": 0, "Ta": 41, "Ti": 0, "nitrogen": 20}, "nominal_atomic_percent": {"Si": 19.64, "Ta": 13.65, "O": 53.37, "N": 13.34}, "method": "One small cell of this glass, which a learned potential quenched from the melt. r²SCAN in the DFT code relaxed the atoms without spin, in a cell whose volume the potential had set, and HSE06 was run on the result. A gap lies between a cell's highest filled and lowest empty levels at Γ, so tail and defect states count. The formation energy is from the elements' crystals and O₂ and N₂ molecules, with no correction. The quench is many orders of magnitude faster than any real melt's, and the glass has no hydrogen or pores, so a deposited film may be denser or lighter. This composition may crystallise, unmix or lose nitrogen when it is really melted.", "check_against_measurements": "None of these values has been checked against measurements.", "atoms_in_the_cell": {"N": 11, "O": 43, "Si": 16, "Ta": 11}, "shows_crystalline_order": false, "formation_energy_ev_per_atom": -2.459, "r2scan_gap_ev": 3.104, "hse06_gap_ev": 3.999, "relaxation": {"converged": true, "steps": 9, "energy_change_ev": -0.326, "largest_force_left_ev_per_angstrom": 0.02}, "structure_from_the_learned_potential": {"cubic_cell_side_angstrom": 10.651, "positions_angstrom": {"N": [[4.969, 7.292, 4.129], [7.524, 10.103, 8.067], [2.25, 3.283, 4.721], [2.318, 8.342, 6.413], [5.041, 9.74, 5.917], [2.103, 3.163, 1.351], [9.551, 4.149, 6.778], [8.308, 3.975, 9.035], [5.886, 6.806, 1.755], [8.298, 2.791, 4.304], [5.517, 9.57, 2.673]], "O": [[1.193, 2.729, 7.549], [4.811, 1.606, 7.584], [3.576, 3.609, 9.559], [7.725, 0.787, 2.457], [6.426, 5.213, 10.389], [3.067, 5.321, 3.562], [6.726, 8.049, 10.032], [10.59, 1.372, 5.076], [6.994, 0.04, 0.025], [10.076, 7.49, 2.403], [2.271, 9.783, 8.682], [3.204, 1.246, 3.195], [6.031, 1.623, 5.245], [3.359, 9.685, 0.488], [9.505, 1.437, 7.967], [6.72, 5.174, 3.986], [7.65, 8.126, 3.272], [0.366, 6.742, 7.194], [9.411, 7.475, 4.933], [3.586, 1.146, 9.752], [0.611, 4.648, 9.308], [2.964, 9.452, 3.531], [8.27, 0.28, 5.848], [10.27, 1.903, 2.548], [9.657, 9.815, 3.64], [8.413, 6.574, 0.64], [5.044, 9.756, 9.032], [10.207, 4.91, 1.573], [0.539, 5.395, 4.73], [5.923, 2.759, 9.468], [8.135, 6.196, 7.08], [2.31, 6.711, 8.706], [4.366, 4.277, 1.539], [2.512, 5.594, 0.276], [7.426, 2.716, 0.752], [10.349, 2.388, 10.321], [2.66, 5.646, 6.237], [4.99, 3.525, 3.813], [10.541, 9.834, 7.26], [6.723, 3.985, 6.736], [5.22, 1.32, 1.495], [2.205, 0.287, 6.314], [0.301, 6.91, 10.624]], "Si": [[6.838, 6.697, 0.328], [3.181, 4.15, 0.399], [2.091, 4.99, 4.851], [6.828, 1.206, 1.18], [6.088, 8.063, 2.957], [6.654, 9.608, 9.489], [1.996, 6.85, 7.139], [4.457, 2.303, 9.032], [8.024, 4.619, 7.488], [3.556, 10.182, 9.597], [9.04, 0.016, 7.313], [9.217, 8.286, 3.54], [7.047, 3.707, 10.137], [9.916, 6.488, 1.16], [1.561, 9.705, 7.201], [1.378, 5.978, 9.832]], "Ta": [[9.82, 5.995, 6.029], [3.288, 3.066, 3.028], [10.158, 3.195, 8.493], [6.697, 3.415, 4.901], [3.797, 8.668, 4.994], [6.094, 0.395, 6.679], [8.971, 1.036, 3.914], [5.099, 5.585, 3.101], [1.421, 1.949, 5.898], [0.146, 3.114, 1.299], [4.043, 10.456, 2.131]]}}, "structure_relaxed_by_dft": {"cubic_cell_side_angstrom": 10.651, "positions_angstrom": {"N": [[4.95, 7.308, 4.109], [7.488, 10.136, 8.07], [2.208, 3.31, 4.691], [2.301, 8.331, 6.415], [5.067, 9.712, 5.898], [2.114, 3.145, 1.359], [9.624, 4.152, 6.83], [8.327, 3.952, 9.045], [5.9, 6.759, 1.744], [8.327, 2.862, 4.325], [5.515, 9.512, 2.505]], "O": [[1.234, 2.628, 7.511], [4.783, 1.607, 7.569], [3.602, 3.608, 9.558], [7.678, 0.83, 2.507], [6.432, 5.203, 10.351], [3.063, 5.365, 3.567], [6.741, 8.056, 10.056], [10.557, 1.441, 5.144], [6.963, 0.056, 0.046], [10.079, 7.518, 2.391], [2.276, 9.81, 8.671], [3.263, 1.246, 3.318], [6.032, 1.59, 5.235], [3.364, 9.689, 0.49], [9.482, 1.436, 8.001], [6.689, 5.189, 4.032], [7.643, 8.126, 3.264], [0.33, 6.736, 7.205], [9.435, 7.527, 4.931], [3.607, 1.149, 9.773], [0.65, 4.65, 9.251], [3.021, 9.437, 3.563], [8.242, 0.316, 5.87], [10.264, 1.886, 2.58], [9.606, 9.861, 3.652], [8.425, 6.548, 0.631], [5.039, 9.749, 9.035], [10.246, 4.92, 1.573], [0.514, 5.432, 4.727], [5.946, 2.716, 9.46], [8.118, 6.158, 7.044], [2.299, 6.729, 8.698], [4.348, 4.26, 1.557], [2.51, 5.583, 0.266], [7.4, 2.731, 0.782], [10.329, 2.444, 10.374], [2.639, 5.672, 6.207], [4.975, 3.544, 3.786], [10.536, 9.854, 7.261], [6.796, 3.916, 6.722], [5.187, 1.339, 1.534], [2.217, 0.225, 6.251], [0.303, 6.899, 10.602]], "Si": [[6.851, 6.674, 0.311], [3.189, 4.138, 0.393], [2.064, 5.015, 4.815], [6.793, 1.221, 1.198], [6.088, 8.032, 2.926], [6.643, 9.619, 9.506], [1.967, 6.843, 7.13], [4.467, 2.294, 9.028], [8.072, 4.58, 7.49], [3.557, 10.191, 9.606], [9.012, 0.027, 7.338], [9.215, 8.316, 3.529], [7.052, 3.685, 10.13], [9.932, 6.491, 1.154], [1.551, 9.705, 7.201], [1.383, 5.97, 9.819]], "Ta": [[9.791, 6.029, 6.009], [3.282, 3.032, 3.042], [10.178, 3.183, 8.475], [6.687, 3.385, 4.899], [3.803, 8.644, 5.031], [6.089, 0.395, 6.679], [8.977, 1.098, 3.901], [5.094, 5.571, 3.114], [1.473, 1.906, 5.858], [0.159, 3.121, 1.335], [4.044, 10.44, 2.125]]}}, "run_times": ["a learned potential's quench at 7 K/ps in LAMMPS, 4 melts to a run, 4 runs (399 to 400 atoms): 3,882 to 4,026 s each on 4 vCPUs (AMD EPYC).", "a learned potential's quench of 6 small cells in LAMMPS (81 atoms): 193 s on 4 vCPUs (AMD EPYC).", "r²SCAN relaxation, 6 runs (81 atoms): 51 to 97 s each on 16 vCPUs (Intel Xeon).", "r²SCAN single point, 6 runs (81 atoms): 6 to 15 s each on 16 vCPUs (AMD EPYC, Intel Xeon).", "HSE06 single point, 6 runs (81 atoms): 17 to 37 s each on 16 vCPUs (Intel Xeon)."]}